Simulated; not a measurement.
{"series": "Thermal ALD from Ni(PF3)4 and Al(C2H5)3", "what_changes": "the film or its face", "about": "These values are gathered from the members' own records, and the series may have further members that aren't given here. A pair of members is compared in the methods that have both. The methods disagree on it if two put it in opposite orders, each by more than any stated margin, and it's otherwise too close to tell if one is within that margin. Signs are counted likewise. A percentage is null where the mean size is within the margin. Agreement between methods doesn't show that they're right.", "quantities": [{"quantity": "the width of the film's window of self-limited growth up to 400 °C, in K (25 for each temperature in it)", "methods_and_checks": ["Our own mean-field simulations of thermal ALD on one face of the film, every 25 °C from 50 to 650 °C, with rate constants from plane-wave DFT: rev-vdW-DF2's structures and vibrations, and each functional's single points. Doses are 10 Pa of the precursor for 2 s and 100 Pa of each co-reactant for 10 s. optB88-vdW is close kin to rev-vdW-DF2, and RPBE has no dispersion, which can give a molecule a false barrier to landing. The model has only the film's own surface and buries free carbon only where a quantity says so, so it can miss the decomposition that ends a real window. It assumes that by-products never return, so that an uphill cycle can run, that a dose of Si or B limits itself, and that just one layer of a compound film can react in a cycle, and mixes freely. It also assumes that H and a co-reactant's own species don't crowd the precursor's, though in DFT's layers they do. Many windows rest on that, so a note gives rev-vdW-DF2's value with shared crowding where it differs. Each cycle has its own list of steps, whose choice can change a carbon-bearing precursor's growth hundreds of times, and decide whether there is any. A full layer can jam, since a step's products need their whole size in it, which can give a false lack of growth. Growth can be very sensitive to those sizes: making one residue 7% smaller cut one cycle's a hundredfold, and giving fragments that differ only in H their own sizes, in place of one, moved some onsets by over 200 K, in several functionals alike. Growth counts as the film's where it's near its composition, the precursor doesn't go on depositing with its residues, and no one foreign solid stays favoured, with over one atom a nm² of its foreign elements on the face, through all the doses (in unlimited growth, the precursor's) of the last cycle, or of most of the last ones where they swing. One usually is after some dose, so a real film may be impure. Growth doesn't count as self-limited where a longer dose of the precursor, or of a co-reactant with Al or Zn, was found to raise the deposit steeply, to several layers. All four functionals put every checked deposition from a halide, a carbonyl or RuO4 too far uphill, by about half of its enthalpy's mean size, so a lack of growth, or etching, may be false even where they agree. This model missed our pass mark against published processes (70% of each outcome right, and temperatures within 50 K, better than guessing their median and 75% in order). So did an earlier version, whose cases guided its changes. It ran at its own doses, on flat faces, and is fitted to no case, but wasn't built blind to any. Growth counted, self-limited or not, at any temperature that the paper tried, unless one foreign solid stayed favoured. The figures are rev-vdW-DF2's. Its new cases are too few for a pass. Of 6 processes that grew the metal, it grew it in 3, but all of those are just old cases with one more dose. In 6 that grew an oxide or a nitride, it grew no metal, but nothing else either. For 7 precursors, its temperatures of decomposition were a mean 219 K from the published ones (42% of the absolute temperature; +162 K with its sign), or 120 K (23%; +40 K) if their carbon can become graphite, against 85 K for guessing their median. Many of the published ones are only upper bounds, and one is disputed. On the old cases, which are no test of the changes, it grew the metal in 19 of the 24 that did (RPBE in 4, and rev-vdW-DF2 in 2 if every adsorbate crowds every other), and wrongly in 3 of the 11 that didn't. It was off by 78 K (16%; +58 K) in 18 lowest reported temperatures of growth, against 47 K for guessing, and by 267 K (50%; +255 K) in 8 of decomposition, or 126 K (24%; +37 K) with graphite, against 86 K. Temperatures outside 50 to 650 °C count as those ends, and without graphite 9 of the 15 precursors didn't decompose below 650 °C. Most of the processes that grew the metal burn the ligands of Ru, Rh or Ir, and none confirms the model's growth from a chloride, or of a silicide or an aluminide. The model also missed our pass mark on published processes for Co, Cu, Ni, Pt, W and four nitrides, with no silicide or aluminide among them. They were listed beforehand, but the model was then changed after runs on closely related cycles, and a few weren't calculated. In rev-vdW-DF2 it grew the metal in 13 of 15 that did (7 if every adsorbate crowds every other, and 4 in RPBE), though two of those were only a Cu precursor's own decomposition. The count stayed at 13 until more of nitrogen's steps were added, which made it 14, but that came after these results had been seen, so the gain is no test. It grew the metal in just 2 of 12 more that had been set aside as poorer tests. It grew a conducting nitride in 2 of 10 that did, and only from 450 °C. Of 28 that gave an oxide, another nitride or nothing, it wrongly grew the conductor in 11 (4 with that crowding), and nothing in 14. With O₂ or O₃ as the only co-reactant, all 12 processes of Co, Cu, Ni and W really gave oxides, but it gave the metal in 7. It was off by a mean 122 K (23% of the absolute temperature; +89 K with its sign) in 11 lowest reported temperatures of growth, most of all on the nitrides, against 79 K for guessing their median. In 11 temperatures of decomposition, many only bounds and none on Cu or Ni, it was off by 264 K (51%; +264 K), or 135 K (26%; +84 K) with graphite, against 66 K. Those figures count as 650 °C the 2 that didn't grow below that, and the 7 that didn't decompose (1 with graphite)."], "members": [{"member": "NiAl(110)", "rev-vdW-DF2": 0.0, "r²SCAN+rVV10": 0.0, "optB88-vdW": 0.0, "RPBE": 0.0}, {"member": "Ni₂Al₃(10-11)", "rev-vdW-DF2": 0.0, "r²SCAN+rVV10": 0.0, "optB88-vdW": 0.0, "RPBE": 0.0}], "agreement": {"margin": 25.0, "all methods but RPBE": {"on_each_member's_sign": {"agree": 0, "disagree": 0, "too_close_to_tell": 2}, "on_each_pair's_order": {"agree": 0, "disagree": 0, "too_close_to_tell": 1}}, "all methods": {"on_each_member's_sign": {"agree": 0, "disagree": 0, "too_close_to_tell": 2}, "on_each_pair's_order": {"agree": 0, "disagree": 0, "too_close_to_tell": 1}}, "r²SCAN+rVV10 against rev-vdW-DF2": {"on_each_member's_sign": {"agree": 0, "disagree": 0, "too_close_to_tell": 2}, "on_each_pair's_order": {"agree": 0, "disagree": 0, "too_close_to_tell": 1}, "mean_difference": 0.0, "mean_absolute_difference_as_percent_of_the_mean_size": null, "mean_absolute_difference_in_changes_between_members_as_percent_of_their_mean_size": null}, "optB88-vdW against rev-vdW-DF2": {"on_each_member's_sign": {"agree": 0, "disagree": 0, "too_close_to_tell": 2}, "on_each_pair's_order": {"agree": 0, "disagree": 0, "too_close_to_tell": 1}, "mean_difference": 0.0, "mean_absolute_difference_as_percent_of_the_mean_size": null, "mean_absolute_difference_in_changes_between_members_as_percent_of_their_mean_size": null}, "RPBE against rev-vdW-DF2": {"on_each_member's_sign": {"agree": 0, "disagree": 0, "too_close_to_tell": 2}, "on_each_pair's_order": {"agree": 0, "disagree": 0, "too_close_to_tell": 1}, "mean_difference": 0.0, "mean_absolute_difference_as_percent_of_the_mean_size": null, "mean_absolute_difference_in_changes_between_members_as_percent_of_their_mean_size": null}}}]}